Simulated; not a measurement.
{"series": "Thermal ALD on Mo(110) from Mo(acac)3", "what_changes": "the co-reactant", "about": "These values are gathered from the members' own records, and the series may have further members that aren't given here. A pair of members is compared in the methods that have both. The methods disagree on it if two put it in opposite orders, each by more than any stated margin, and it's otherwise too close to tell if one is within that margin. Signs are counted likewise. A percentage is null where the mean size is within the margin. Agreement between methods doesn't show that they're right.", "quantities": [{"quantity": "the lowest temperature at which the film grows, limited or not, in K", "methods_and_checks": ["Our own mean-field simulations of thermal ALD on one face of the film, every 25 °C from 50 to 650 °C, with rate constants from plane-wave DFT: rev-vdW-DF2's structures and vibrations, and each functional's single points. Doses are 10 Pa of the precursor for 2 s and 100 Pa of each co-reactant for 10 s. optB88-vdW is close kin to rev-vdW-DF2, and RPBE has no dispersion, which can give a molecule a false barrier to landing. The model has only the film's own surface and buries free carbon only where a quantity says so, so it can miss the decomposition that ends a real window. It assumes that by-products never return, so that an uphill cycle can run, that a dose of Si or B limits itself, and that just one layer of a compound film can react in a cycle, and mixes freely. It also assumes that H and a co-reactant's own species don't crowd the precursor's, though in DFT's layers they do. Many windows rest on that, so a note gives rev-vdW-DF2's value with shared crowding where it differs. Each cycle has its own list of steps, whose choice can change a carbon-bearing precursor's growth hundreds of times, and decide whether there is any. A full layer can jam, since a step's products need their whole size in it, which can give a false lack of growth. Growth can be very sensitive to those sizes: making one residue 7% smaller cut one cycle's a hundredfold, and giving fragments that differ only in H their own sizes, in place of one, moved some onsets by over 200 K, in several functionals alike. Growth counts as the film's where it's near its composition, the precursor doesn't go on depositing with its residues, and no one foreign solid stays favoured, with over one atom a nm² of its foreign elements on the face, through all the doses (in unlimited growth, the precursor's) of the last cycle, or of most of the last ones where they swing. One usually is after some dose, so a real film may be impure. Growth doesn't count as self-limited where a longer dose of the precursor, or of a co-reactant with Al or Zn, was found to raise the deposit steeply, to several layers. All four functionals put every checked deposition from a halide, a carbonyl or RuO4 too far uphill, by about half of its enthalpy's mean size, so a lack of growth, or etching, may be false even where they agree. This model missed our pass mark against published processes (70% of each outcome right, and temperatures within 50 K, better than guessing their median and 75% in order). So did an earlier version, whose cases guided its changes. It ran at its own doses, on flat faces, and is fitted to no case, but wasn't built blind to any. Growth counted, self-limited or not, at any temperature that the paper tried, unless one foreign solid stayed favoured. The figures are rev-vdW-DF2's. Its new cases are too few for a pass. Of 6 processes that grew the metal, it grew it in 3, but all of those are just old cases with one more dose. In 6 that grew an oxide or a nitride, it grew no metal, but nothing else either. For 7 precursors, its temperatures of decomposition were a mean 219 K from the published ones (42% of the absolute temperature; +162 K with its sign), or 120 K (23%; +40 K) if their carbon can become graphite, against 85 K for guessing their median. Many of the published ones are only upper bounds, and one is disputed. On the old cases, which are no test of the changes, it grew the metal in 19 of the 24 that did (RPBE in 4, and rev-vdW-DF2 in 2 if every adsorbate crowds every other), and wrongly in 3 of the 11 that didn't. It was off by 78 K (16%; +58 K) in 18 lowest reported temperatures of growth, against 47 K for guessing, and by 267 K (50%; +255 K) in 8 of decomposition, or 126 K (24%; +37 K) with graphite, against 86 K. Temperatures outside 50 to 650 °C count as those ends, and without graphite 9 of the 15 precursors didn't decompose below 650 °C. Most of the processes that grew the metal burn the ligands of Ru, Rh or Ir, and none confirms the model's growth from a chloride, or of a silicide or an aluminide. The model also missed our pass mark on published processes for Co, Cu, Ni, Pt, W and four nitrides, with no silicide or aluminide among them. They were listed beforehand, but the model was then changed after runs on closely related cycles, and a few weren't calculated. In rev-vdW-DF2 it grew the metal in 13 of 15 that did (7 if every adsorbate crowds every other, and 4 in RPBE), though two of those were only a Cu precursor's own decomposition. The count stayed at 13 until more of nitrogen's steps were added, which made it 14, but that came after these results had been seen, so the gain is no test. It grew the metal in just 2 of 12 more that had been set aside as poorer tests. It grew a conducting nitride in 2 of 10 that did, and only from 450 °C. Of 28 that gave an oxide, another nitride or nothing, it wrongly grew the conductor in 11 (4 with that crowding), and nothing in 14. With O₂ or O₃ as the only co-reactant, all 12 processes of Co, Cu, Ni and W really gave oxides, but it gave the metal in 7. It was off by a mean 122 K (23% of the absolute temperature; +89 K with its sign) in 11 lowest reported temperatures of growth, most of all on the nitrides, against 79 K for guessing their median. In 11 temperatures of decomposition, many only bounds and none on Cu or Ni, it was off by 264 K (51%; +264 K), or 135 K (26%; +84 K) with graphite, against 66 K. Those figures count as 650 °C the 2 that didn't grow below that, and the 7 that didn't decompose (1 with graphite)."], "members": [{"member": "(CH3)2NNH2", "note": "None up to 923 K in rev-vdW-DF2, r²SCAN+rVV10, optB88-vdW and RPBE. As the precursor lands, a ligand already lets go of much of its hold on the metal, so its binding includes that, and its first barriers aren't those of the whole molecule. Whether a search finds such a form is partly chance, and can make similar precursors' binding differ by over 2 eV. The precursor's carbon has no sink in the model's main runs, so any that stays shuts the face, and limits the growth by assumption. A lack of deposition by the precursor alone, or a window's upper end, is therefore no sign that it's stable. In the other limit, if its carbon can also become graphite with no barrier, which may be too easy, the precursor alone first goes on depositing at 625 °C in rev-vdW-DF2. Only bare C atoms and chains become graphite, so any other fragments can jam the face, and delay that by over 100 K."}, {"member": "(CH3)3CNH2", "note": "None up to 923 K in rev-vdW-DF2, r²SCAN+rVV10, optB88-vdW and RPBE. As the precursor lands, a ligand already lets go of much of its hold on the metal, so its binding includes that, and its first barriers aren't those of the whole molecule. Whether a search finds such a form is partly chance, and can make similar precursors' binding differ by over 2 eV. The precursor's carbon has no sink in the model's main runs, so any that stays shuts the face, and limits the growth by assumption. A lack of deposition by the precursor alone, or a window's upper end, is therefore no sign that it's stable. In the other limit, if its carbon can also become graphite with no barrier, which may be too easy, the precursor alone first goes on depositing at 625 °C in rev-vdW-DF2. Only bare C atoms and chains become graphite, so any other fragments can jam the face, and delay that by over 100 K."}, {"member": "Al(CH3)3", "note": "None up to 923 K in rev-vdW-DF2, r²SCAN+rVV10, optB88-vdW and RPBE. As the precursor lands, a ligand already lets go of much of its hold on the metal, so its binding includes that, and its first barriers aren't those of the whole molecule. Whether a search finds such a form is partly chance, and can make similar precursors' binding differ by over 2 eV. The precursor's carbon has no sink in the model's main runs, so any that stays shuts the face, and limits the growth by assumption. A lack of deposition by the precursor alone, or a window's upper end, is therefore no sign that it's stable. In the other limit, if its carbon can also become graphite with no barrier, which may be too easy, the precursor alone first goes on depositing at 625 °C in rev-vdW-DF2. Only bare C atoms and chains become graphite, so any other fragments can jam the face, and delay that by over 100 K."}, {"member": "AlH3(N(CH3)3)", "note": "None up to 923 K in rev-vdW-DF2, r²SCAN+rVV10, optB88-vdW and RPBE. As the precursor lands, a ligand already lets go of much of its hold on the metal, so its binding includes that, and its first barriers aren't those of the whole molecule. Whether a search finds such a form is partly chance, and can make similar precursors' binding differ by over 2 eV. The precursor's carbon has no sink in the model's main runs, so any that stays shuts the face, and limits the growth by assumption. A lack of deposition by the precursor alone, or a window's upper end, is therefore no sign that it's stable. In the other limit, if its carbon can also become graphite with no barrier, which may be too easy, the precursor alone first goes on depositing at 625 °C in rev-vdW-DF2. Only bare C atoms and chains become graphite, so any other fragments can jam the face, and delay that by over 100 K."}, {"member": "B2H6", "note": "None up to 923 K in rev-vdW-DF2, r²SCAN+rVV10, optB88-vdW and RPBE. As the precursor lands, a ligand already lets go of much of its hold on the metal, so its binding includes that, and its first barriers aren't those of the whole molecule. Whether a search finds such a form is partly chance, and can make similar precursors' binding differ by over 2 eV. The precursor's carbon has no sink in the model's main runs, so any that stays shuts the face, and limits the growth by assumption. A lack of deposition by the precursor alone, or a window's upper end, is therefore no sign that it's stable. In the other limit, if its carbon can also become graphite with no barrier, which may be too easy, the precursor alone first goes on depositing at 625 °C in rev-vdW-DF2. Only bare C atoms and chains become graphite, so any other fragments can jam the face, and delay that by over 100 K."}, {"member": "CH3CH(CH3)OH", "note": "None up to 923 K in rev-vdW-DF2, r²SCAN+rVV10, optB88-vdW and RPBE. As the precursor lands, a ligand already lets go of much of its hold on the metal, so its binding includes that, and its first barriers aren't those of the whole molecule. Whether a search finds such a form is partly chance, and can make similar precursors' binding differ by over 2 eV. The precursor's carbon has no sink in the model's main runs, so any that stays shuts the face, and limits the growth by assumption. A lack of deposition by the precursor alone, or a window's upper end, is therefore no sign that it's stable. In the other limit, if its carbon can also become graphite with no barrier, which may be too easy, the precursor alone first goes on depositing at 625 °C in rev-vdW-DF2. Only bare C atoms and chains become graphite, so any other fragments can jam the face, and delay that by over 100 K."}, {"member": "CH3CH2I and then H2", "note": "None up to 923 K in rev-vdW-DF2, r²SCAN+rVV10, optB88-vdW and RPBE. As the precursor lands, a ligand already lets go of much of its hold on the metal, so its binding includes that, and its first barriers aren't those of the whole molecule. Whether a search finds such a form is partly chance, and can make similar precursors' binding differ by over 2 eV. The precursor's carbon has no sink in the model's main runs, so any that stays shuts the face, and limits the growth by assumption. A lack of deposition by the precursor alone, or a window's upper end, is therefore no sign that it's stable. In the other limit, if its carbon can also become graphite with no barrier, which may be too easy, the precursor alone first goes on depositing at 625 °C in rev-vdW-DF2. Only bare C atoms and chains become graphite, so any other fragments can jam the face, and delay that by over 100 K."}, {"member": "CH3CH2OH", "note": "None up to 923 K in rev-vdW-DF2, r²SCAN+rVV10, optB88-vdW and RPBE. As the precursor lands, a ligand already lets go of much of its hold on the metal, so its binding includes that, and its first barriers aren't those of the whole molecule. Whether a search finds such a form is partly chance, and can make similar precursors' binding differ by over 2 eV. The precursor's carbon has no sink in the model's main runs, so any that stays shuts the face, and limits the growth by assumption. A lack of deposition by the precursor alone, or a window's upper end, is therefore no sign that it's stable. In the other limit, if its carbon can also become graphite with no barrier, which may be too easy, the precursor alone first goes on depositing at 625 °C in rev-vdW-DF2. Only bare C atoms and chains become graphite, so any other fragments can jam the face, and delay that by over 100 K."}, {"member": "CH3OH", "note": "None up to 923 K in rev-vdW-DF2, r²SCAN+rVV10, optB88-vdW and RPBE. As the precursor lands, a ligand already lets go of much of its hold on the metal, so its binding includes that, and its first barriers aren't those of the whole molecule. Whether a search finds such a form is partly chance, and can make similar precursors' binding differ by over 2 eV. The precursor's carbon has no sink in the model's main runs, so any that stays shuts the face, and limits the growth by assumption. A lack of deposition by the precursor alone, or a window's upper end, is therefore no sign that it's stable. In the other limit, if its carbon can also become graphite with no barrier, which may be too easy, the precursor alone first goes on depositing at 625 °C in rev-vdW-DF2. Only bare C atoms and chains become graphite, so any other fragments can jam the face, and delay that by over 100 K."}, {"member": "H2", "note": "None up to 923 K in rev-vdW-DF2, r²SCAN+rVV10, optB88-vdW and RPBE. As the precursor lands, a ligand already lets go of much of its hold on the metal, so its binding includes that, and its first barriers aren't those of the whole molecule. Whether a search finds such a form is partly chance, and can make similar precursors' binding differ by over 2 eV. The precursor's carbon has no sink in the model's main runs, so any that stays shuts the face, and limits the growth by assumption. A lack of deposition by the precursor alone, or a window's upper end, is therefore no sign that it's stable. In the other limit, if its carbon can also become graphite with no barrier, which may be too easy, the precursor alone first goes on depositing at 625 °C in rev-vdW-DF2. Only bare C atoms and chains become graphite, so any other fragments can jam the face, and delay that by over 100 K."}, {"member": "H2O", "note": "With shared crowding, none. The cycles already deposit from 623 K in rev-vdW-DF2 (solid MoC), 648 K in r²SCAN+rVV10 (solid MoO2), 623 K in optB88-vdW (solid MoC) and 723 K in RPBE (solid Mo2C), and only the favouring of that solid keeps this from counting. How much of it would form wasn't calculated. As the precursor lands, a ligand already lets go of much of its hold on the metal, so its binding includes that, and its first barriers aren't those of the whole molecule. Whether a search finds such a form is partly chance, and can make similar precursors' binding differ by over 2 eV. The precursor's carbon has no sink in the model's main runs, so any that stays shuts the face, and limits the growth by assumption. A lack of deposition by the precursor alone, or a window's upper end, is therefore no sign that it's stable. In the other limit, if its carbon can also become graphite with no barrier, which may be too easy, the precursor alone first goes on depositing at 625 °C in rev-vdW-DF2. Only bare C atoms and chains become graphite, so any other fragments can jam the face, and delay that by over 100 K. Near or below the simulated amounts of O*, DFT's layers rebuild the face or react, so their saturation is unsure, and a real face may go on reacting.", "rev-vdW-DF2": 723.0, "r²SCAN+rVV10": 748.0, "optB88-vdW": 723.0, "RPBE": 773.0}, {"member": "H2O2", "note": "With shared crowding, none. The cycles already deposit from 648 K in rev-vdW-DF2 (solid MoO2), 698 K in r²SCAN+rVV10 (solid MoO2), 648 K in optB88-vdW (solid MoO2) and 598 K in RPBE (solid MoO2), and only the favouring of that solid keeps this from counting. How much of it would form wasn't calculated. As the precursor lands, a ligand already lets go of much of its hold on the metal, so its binding includes that, and its first barriers aren't those of the whole molecule. Whether a search finds such a form is partly chance, and can make similar precursors' binding differ by over 2 eV. The precursor's carbon has no sink in the model's main runs, so any that stays shuts the face, and limits the growth by assumption. A lack of deposition by the precursor alone, or a window's upper end, is therefore no sign that it's stable. In the other limit, if its carbon can also become graphite with no barrier, which may be too easy, the precursor alone first goes on depositing at 625 °C in rev-vdW-DF2. Only bare C atoms and chains become graphite, so any other fragments can jam the face, and delay that by over 100 K. Near or below the simulated amounts of O*, DFT's layers rebuild the face or react, so their saturation is unsure, and a real face may go on reacting.", "rev-vdW-DF2": 698.0, "r²SCAN+rVV10": 748.0, "optB88-vdW": 723.0, "RPBE": 648.0}, {"member": "HCHO", "note": "None up to 923 K in rev-vdW-DF2, r²SCAN+rVV10, optB88-vdW and RPBE. In rev-vdW-DF2 it may lie at a temperature above 673 K whose equations couldn't be integrated. The cycles already deposit from 798 K in rev-vdW-DF2 (solid MoC), 848 K in r²SCAN+rVV10 (solid MoC) and 798 K in optB88-vdW (solid C), and only the favouring of that solid keeps this from counting. How much of it would form wasn't calculated. As the precursor lands, a ligand already lets go of much of its hold on the metal, so its binding includes that, and its first barriers aren't those of the whole molecule. Whether a search finds such a form is partly chance, and can make similar precursors' binding differ by over 2 eV. The precursor's carbon has no sink in the model's main runs, so any that stays shuts the face, and limits the growth by assumption. A lack of deposition by the precursor alone, or a window's upper end, is therefore no sign that it's stable. In the other limit, if its carbon can also become graphite with no barrier, which may be too easy, the precursor alone first goes on depositing at 625 °C in rev-vdW-DF2. Only bare C atoms and chains become graphite, so any other fragments can jam the face, and delay that by over 100 K. In rev-vdW-DF2 the equations couldn't be integrated at some temperatures up to 400 °C, which count as giving no growth. Near or below the simulated amounts of C* and O*, DFT's layers rebuild the face or react, so their saturation is unsure, and a real face may go on reacting."}, {"member": "HCOOH", "note": "With shared crowding, none. The cycles already deposit from 548 K in rev-vdW-DF2 (solid MoO2), 573 K in r²SCAN+rVV10 (solid MoO2), 548 K in optB88-vdW (solid MoO2) and 523 K in RPBE (solid Mo4O11), and only the favouring of that solid keeps this from counting. How much of it would form wasn't calculated. At 400 °C rev-vdW-DF2 favours solid MoC after Mo(acac)3, by 0.38 eV an atom; and MoO2 after HCOOH, by 0.63 eV an atom. The model keeps such atoms on top, for another dose to remove, so a real film may be less pure, or that solid. As the precursor lands, a ligand already lets go of much of its hold on the metal, so its binding includes that, and its first barriers aren't those of the whole molecule. Whether a search finds such a form is partly chance, and can make similar precursors' binding differ by over 2 eV. The precursor's carbon has no sink in the model's main runs, so any that stays shuts the face, and limits the growth by assumption. A lack of deposition by the precursor alone, or a window's upper end, is therefore no sign that it's stable. In the other limit, if its carbon can also become graphite with no barrier, which may be too easy, the precursor alone first goes on depositing at 625 °C in rev-vdW-DF2. Only bare C atoms and chains become graphite, so any other fragments can jam the face, and delay that by over 100 K. Near or below the simulated amounts of O*, DFT's layers rebuild the face or react, so their saturation is unsure, and a real face may go on reacting.", "rev-vdW-DF2": 673.0, "r²SCAN+rVV10": 723.0, "optB88-vdW": 673.0, "RPBE": 623.0}, {"member": "HI and then H2", "note": "None up to 923 K in rev-vdW-DF2, r²SCAN+rVV10, optB88-vdW and RPBE. As the precursor lands, a ligand already lets go of much of its hold on the metal, so its binding includes that, and its first barriers aren't those of the whole molecule. Whether a search finds such a form is partly chance, and can make similar precursors' binding differ by over 2 eV. The precursor's carbon has no sink in the model's main runs, so any that stays shuts the face, and limits the growth by assumption. A lack of deposition by the precursor alone, or a window's upper end, is therefore no sign that it's stable. In the other limit, if its carbon can also become graphite with no barrier, which may be too easy, the precursor alone first goes on depositing at 625 °C in rev-vdW-DF2. Only bare C atoms and chains become graphite, so any other fragments can jam the face, and delay that by over 100 K."}, {"member": "N2H4", "note": "None up to 923 K in rev-vdW-DF2, r²SCAN+rVV10, optB88-vdW and RPBE. With shared crowding, 823 K. The cycles already deposit from 798 K in rev-vdW-DF2 (solid MoC), 898 K in r²SCAN+rVV10 (solid MoC) and 773 K in optB88-vdW (solid MoC), and only the favouring of that solid keeps this from counting. How much of it would form wasn't calculated. As the precursor lands, a ligand already lets go of much of its hold on the metal, so its binding includes that, and its first barriers aren't those of the whole molecule. Whether a search finds such a form is partly chance, and can make similar precursors' binding differ by over 2 eV. The precursor's carbon has no sink in the model's main runs, so any that stays shuts the face, and limits the growth by assumption. A lack of deposition by the precursor alone, or a window's upper end, is therefore no sign that it's stable. In the other limit, if its carbon can also become graphite with no barrier, which may be too easy, the precursor alone first goes on depositing at 625 °C in rev-vdW-DF2. Only bare C atoms and chains become graphite, so any other fragments can jam the face, and delay that by over 100 K. Near or below the simulated amounts of NH* and N*, DFT's layers rebuild the face or react, so their saturation is unsure, and a real face may go on reacting."}, {"member": "N2O", "note": "With shared crowding, none. The cycles already deposit from 648 K in rev-vdW-DF2 (solid MoO2), 698 K in r²SCAN+rVV10 (solid MoO2), 648 K in optB88-vdW (solid MoO2) and 598 K in RPBE (solid MoO2), and only the favouring of that solid keeps this from counting. How much of it would form wasn't calculated. As the precursor lands, a ligand already lets go of much of its hold on the metal, so its binding includes that, and its first barriers aren't those of the whole molecule. Whether a search finds such a form is partly chance, and can make similar precursors' binding differ by over 2 eV. The precursor's carbon has no sink in the model's main runs, so any that stays shuts the face, and limits the growth by assumption. A lack of deposition by the precursor alone, or a window's upper end, is therefore no sign that it's stable. In the other limit, if its carbon can also become graphite with no barrier, which may be too easy, the precursor alone first goes on depositing at 625 °C in rev-vdW-DF2. Only bare C atoms and chains become graphite, so any other fragments can jam the face, and delay that by over 100 K. Near or below the simulated amounts of O*, DFT's layers rebuild the face or react, so their saturation is unsure, and a real face may go on reacting.", "rev-vdW-DF2": 698.0, "r²SCAN+rVV10": 748.0, "optB88-vdW": 723.0, "RPBE": 648.0}, {"member": "NH3", "note": "None up to 923 K in rev-vdW-DF2, r²SCAN+rVV10, optB88-vdW and RPBE. As the precursor lands, a ligand already lets go of much of its hold on the metal, so its binding includes that, and its first barriers aren't those of the whole molecule. Whether a search finds such a form is partly chance, and can make similar precursors' binding differ by over 2 eV. The precursor's carbon has no sink in the model's main runs, so any that stays shuts the face, and limits the growth by assumption. A lack of deposition by the precursor alone, or a window's upper end, is therefore no sign that it's stable. In the other limit, if its carbon can also become graphite with no barrier, which may be too easy, the precursor alone first goes on depositing at 625 °C in rev-vdW-DF2. Only bare C atoms and chains become graphite, so any other fragments can jam the face, and delay that by over 100 K."}, {"member": "NH3 and then H2", "note": "None up to 923 K in rev-vdW-DF2, r²SCAN+rVV10, optB88-vdW and RPBE. The cycles already deposit from 923 K in optB88-vdW (solid MoC), and only the favouring of that solid keeps this from counting. How much of it would form wasn't calculated. As the precursor lands, a ligand already lets go of much of its hold on the metal, so its binding includes that, and its first barriers aren't those of the whole molecule. Whether a search finds such a form is partly chance, and can make similar precursors' binding differ by over 2 eV. The precursor's carbon has no sink in the model's main runs, so any that stays shuts the face, and limits the growth by assumption. A lack of deposition by the precursor alone, or a window's upper end, is therefore no sign that it's stable. In the other limit, if its carbon can also become graphite with no barrier, which may be too easy, the precursor alone first goes on depositing at 625 °C in rev-vdW-DF2. Only bare C atoms and chains become graphite, so any other fragments can jam the face, and delay that by over 100 K. Near or below the simulated amounts of O*, DFT's layers rebuild the face or react, so their saturation is unsure, and a real face may go on reacting."}, {"member": "O2", "note": "With shared crowding, none. The cycles already deposit from 648 K in rev-vdW-DF2 (solid MoO2), 698 K in r²SCAN+rVV10 (solid MoO2), 648 K in optB88-vdW (solid MoO2) and 598 K in RPBE (solid MoO2), and only the favouring of that solid keeps this from counting. How much of it would form wasn't calculated. With O2 or O3 alone, all 12 checked published processes of Co, Cu, Ni and W gave oxides, which can't grow in these cycles, so the growth of metallic Mo is probably false. As the precursor lands, a ligand already lets go of much of its hold on the metal, so its binding includes that, and its first barriers aren't those of the whole molecule. Whether a search finds such a form is partly chance, and can make similar precursors' binding differ by over 2 eV. The precursor's carbon has no sink in the model's main runs, so any that stays shuts the face, and limits the growth by assumption. A lack of deposition by the precursor alone, or a window's upper end, is therefore no sign that it's stable. In the other limit, if its carbon can also become graphite with no barrier, which may be too easy, the precursor alone first goes on depositing at 625 °C in rev-vdW-DF2. Only bare C atoms and chains become graphite, so any other fragments can jam the face, and delay that by over 100 K. Near or below the simulated amounts of O*, DFT's layers rebuild the face or react, so their saturation is unsure, and a real face may go on reacting.", "rev-vdW-DF2": 698.0, "r²SCAN+rVV10": 748.0, "optB88-vdW": 723.0, "RPBE": 648.0}, {"member": "O2 and then CH3OH", "note": "With shared crowding, none. At 450 °C rev-vdW-DF2 favours solid MoC after Mo(acac)3, by 0.38 eV an atom; and MoO2 after O2, by 1.47 eV an atom; and MoC after CH3OH, by 0.33 eV an atom. The model keeps such atoms on top, for another dose to remove, so a real film may be less pure, or that solid. As the precursor lands, a ligand already lets go of much of its hold on the metal, so its binding includes that, and its first barriers aren't those of the whole molecule. Whether a search finds such a form is partly chance, and can make similar precursors' binding differ by over 2 eV. The precursor's carbon has no sink in the model's main runs, so any that stays shuts the face, and limits the growth by assumption. A lack of deposition by the precursor alone, or a window's upper end, is therefore no sign that it's stable. In the other limit, if its carbon can also become graphite with no barrier, which may be too easy, the precursor alone first goes on depositing at 625 °C in rev-vdW-DF2. Only bare C atoms and chains become graphite, so any other fragments can jam the face, and delay that by over 100 K. Near or below the simulated amounts of O*, DFT's layers rebuild the face or react, so their saturation is unsure, and a real face may go on reacting.", "rev-vdW-DF2": 723.0, "r²SCAN+rVV10": 823.0, "optB88-vdW": 748.0, "RPBE": 523.0}, {"member": "O2 and then H2", "note": "With shared crowding, none. The cycles already deposit from 623 K in rev-vdW-DF2 (solid MoO2), 673 K in r²SCAN+rVV10 (solid MoO2), 648 K in optB88-vdW (solid MoO2) and 598 K in RPBE (solid Mo4O11), and only the favouring of that solid keeps this from counting. How much of it would form wasn't calculated. As the precursor lands, a ligand already lets go of much of its hold on the metal, so its binding includes that, and its first barriers aren't those of the whole molecule. Whether a search finds such a form is partly chance, and can make similar precursors' binding differ by over 2 eV. The precursor's carbon has no sink in the model's main runs, so any that stays shuts the face, and limits the growth by assumption. A lack of deposition by the precursor alone, or a window's upper end, is therefore no sign that it's stable. In the other limit, if its carbon can also become graphite with no barrier, which may be too easy, the precursor alone first goes on depositing at 625 °C in rev-vdW-DF2. Only bare C atoms and chains become graphite, so any other fragments can jam the face, and delay that by over 100 K. Near or below the simulated amounts of O*, DFT's layers rebuild the face or react, so their saturation is unsure, and a real face may go on reacting.", "rev-vdW-DF2": 698.0, "r²SCAN+rVV10": 723.0, "optB88-vdW": 723.0, "RPBE": 623.0}, {"member": "O2 and then NH3", "note": "With shared crowding, none. The cycles already deposit from 648 K in rev-vdW-DF2 (solid MoO2), 698 K in r²SCAN+rVV10 (solid MoO2), 648 K in optB88-vdW (solid MoO2) and 598 K in RPBE (solid MoO2), and only the favouring of that solid keeps this from counting. How much of it would form wasn't calculated. As the precursor lands, a ligand already lets go of much of its hold on the metal, so its binding includes that, and its first barriers aren't those of the whole molecule. Whether a search finds such a form is partly chance, and can make similar precursors' binding differ by over 2 eV. The precursor's carbon has no sink in the model's main runs, so any that stays shuts the face, and limits the growth by assumption. A lack of deposition by the precursor alone, or a window's upper end, is therefore no sign that it's stable. In the other limit, if its carbon can also become graphite with no barrier, which may be too easy, the precursor alone first goes on depositing at 625 °C in rev-vdW-DF2. Only bare C atoms and chains become graphite, so any other fragments can jam the face, and delay that by over 100 K. Near or below the simulated amounts of O*, DFT's layers rebuild the face or react, so their saturation is unsure, and a real face may go on reacting.", "rev-vdW-DF2": 698.0, "r²SCAN+rVV10": 748.0, "optB88-vdW": 723.0, "RPBE": 648.0}, {"member": "O3", "note": "With shared crowding, none. The cycles already deposit from 648 K in rev-vdW-DF2 (solid MoO2), 698 K in r²SCAN+rVV10 (solid MoO2), 648 K in optB88-vdW (solid MoO2) and 598 K in RPBE (solid MoO2), and only the favouring of that solid keeps this from counting. How much of it would form wasn't calculated. With O2 or O3 alone, all 12 checked published processes of Co, Cu, Ni and W gave oxides, which can't grow in these cycles, so the growth of metallic Mo is probably false. As the precursor lands, a ligand already lets go of much of its hold on the metal, so its binding includes that, and its first barriers aren't those of the whole molecule. Whether a search finds such a form is partly chance, and can make similar precursors' binding differ by over 2 eV. The precursor's carbon has no sink in the model's main runs, so any that stays shuts the face, and limits the growth by assumption. A lack of deposition by the precursor alone, or a window's upper end, is therefore no sign that it's stable. In the other limit, if its carbon can also become graphite with no barrier, which may be too easy, the precursor alone first goes on depositing at 625 °C in rev-vdW-DF2. Only bare C atoms and chains become graphite, so any other fragments can jam the face, and delay that by over 100 K. Near or below the simulated amounts of O*, DFT's layers rebuild the face or react, so their saturation is unsure, and a real face may go on reacting.", "rev-vdW-DF2": 698.0, "r²SCAN+rVV10": 748.0, "optB88-vdW": 723.0, "RPBE": 648.0}, {"member": "O3 and then H2", "note": "With shared crowding, none. The cycles already deposit from 623 K in rev-vdW-DF2 (solid MoO2), 673 K in r²SCAN+rVV10 (solid MoO2), 648 K in optB88-vdW (solid MoO2) and 598 K in RPBE (solid Mo4O11), and only the favouring of that solid keeps this from counting. How much of it would form wasn't calculated. As the precursor lands, a ligand already lets go of much of its hold on the metal, so its binding includes that, and its first barriers aren't those of the whole molecule. Whether a search finds such a form is partly chance, and can make similar precursors' binding differ by over 2 eV. The precursor's carbon has no sink in the model's main runs, so any that stays shuts the face, and limits the growth by assumption. A lack of deposition by the precursor alone, or a window's upper end, is therefore no sign that it's stable. In the other limit, if its carbon can also become graphite with no barrier, which may be too easy, the precursor alone first goes on depositing at 625 °C in rev-vdW-DF2. Only bare C atoms and chains become graphite, so any other fragments can jam the face, and delay that by over 100 K. Near or below the simulated amounts of O*, DFT's layers rebuild the face or react, so their saturation is unsure, and a real face may go on reacting.", "rev-vdW-DF2": 698.0, "r²SCAN+rVV10": 723.0, "optB88-vdW": 723.0, "RPBE": 623.0}, {"member": "Si2H6", "note": "None up to 923 K in rev-vdW-DF2, r²SCAN+rVV10, optB88-vdW and RPBE. As the precursor lands, a ligand already lets go of much of its hold on the metal, so its binding includes that, and its first barriers aren't those of the whole molecule. Whether a search finds such a form is partly chance, and can make similar precursors' binding differ by over 2 eV. The precursor's carbon has no sink in the model's main runs, so any that stays shuts the face, and limits the growth by assumption. A lack of deposition by the precursor alone, or a window's upper end, is therefore no sign that it's stable. In the other limit, if its carbon can also become graphite with no barrier, which may be too easy, the precursor alone first goes on depositing at 625 °C in rev-vdW-DF2. Only bare C atoms and chains become graphite, so any other fragments can jam the face, and delay that by over 100 K."}, {"member": "SiH(CH3)3", "note": "None up to 923 K in rev-vdW-DF2, r²SCAN+rVV10, optB88-vdW and RPBE. As the precursor lands, a ligand already lets go of much of its hold on the metal, so its binding includes that, and its first barriers aren't those of the whole molecule. Whether a search finds such a form is partly chance, and can make similar precursors' binding differ by over 2 eV. The precursor's carbon has no sink in the model's main runs, so any that stays shuts the face, and limits the growth by assumption. A lack of deposition by the precursor alone, or a window's upper end, is therefore no sign that it's stable. In the other limit, if its carbon can also become graphite with no barrier, which may be too easy, the precursor alone first goes on depositing at 625 °C in rev-vdW-DF2. Only bare C atoms and chains become graphite, so any other fragments can jam the face, and delay that by over 100 K."}, {"member": "SiH4", "note": "None up to 923 K in rev-vdW-DF2, r²SCAN+rVV10, optB88-vdW and RPBE. As the precursor lands, a ligand already lets go of much of its hold on the metal, so its binding includes that, and its first barriers aren't those of the whole molecule. Whether a search finds such a form is partly chance, and can make similar precursors' binding differ by over 2 eV. The precursor's carbon has no sink in the model's main runs, so any that stays shuts the face, and limits the growth by assumption. A lack of deposition by the precursor alone, or a window's upper end, is therefore no sign that it's stable. In the other limit, if its carbon can also become graphite with no barrier, which may be too easy, the precursor alone first goes on depositing at 625 °C in rev-vdW-DF2. Only bare C atoms and chains become graphite, so any other fragments can jam the face, and delay that by over 100 K."}, {"member": "Zn(C2H5)2", "note": "None up to 923 K in rev-vdW-DF2, r²SCAN+rVV10, optB88-vdW and RPBE. In rev-vdW-DF2 and optB88-vdW it may lie at a temperature above 673 K whose equations couldn't be integrated. As the precursor lands, a ligand already lets go of much of its hold on the metal, so its binding includes that, and its first barriers aren't those of the whole molecule. Whether a search finds such a form is partly chance, and can make similar precursors' binding differ by over 2 eV. The precursor's carbon has no sink in the model's main runs, so any that stays shuts the face, and limits the growth by assumption. A lack of deposition by the precursor alone, or a window's upper end, is therefore no sign that it's stable. In the other limit, if its carbon can also become graphite with no barrier, which may be too easy, the precursor alone first goes on depositing at 625 °C in rev-vdW-DF2. Only bare C atoms and chains become graphite, so any other fragments can jam the face, and delay that by over 100 K. In rev-vdW-DF2 and optB88-vdW the equations couldn't be integrated at some temperatures up to 400 °C, which count as giving no growth. Zn leaves as fast as its vapour pressure in the model allows at 50 to 75 °C in rev-vdW-DF2; 200 to 250 °C in r²SCAN+rVV10; 50 to 75 °C in optB88-vdW. That rate is an upper bound, and the pressure can be several powers of ten off, so any etching, onset or end of growth there is unsure."}, {"member": "chd", "note": "None up to 923 K in rev-vdW-DF2, r²SCAN+rVV10, optB88-vdW and RPBE. As the precursor lands, a ligand already lets go of much of its hold on the metal, so its binding includes that, and its first barriers aren't those of the whole molecule. Whether a search finds such a form is partly chance, and can make similar precursors' binding differ by over 2 eV. The precursor's carbon has no sink in the model's main runs, so any that stays shuts the face, and limits the growth by assumption. A lack of deposition by the precursor alone, or a window's upper end, is therefore no sign that it's stable. In the other limit, if its carbon can also become graphite with no barrier, which may be too easy, the precursor alone first goes on depositing at 625 °C in rev-vdW-DF2. Only bare C atoms and chains become graphite, so any other fragments can jam the face, and delay that by over 100 K."}], "agreement": {"margin": 25.0, "all methods but RPBE": {"on_each_member's_sign": {"agree": 10, "disagree": 0}, "on_each_pair's_order": {"agree": 1, "disagree": 0, "too_close_to_tell": 44}}, "all methods": {"on_each_member's_sign": {"agree": 10, "disagree": 0}, "on_each_pair's_order": {"agree": 0, "disagree": 9, "too_close_to_tell": 36}}, "r²SCAN+rVV10 against rev-vdW-DF2": {"on_each_member's_sign": {"agree": 10, "disagree": 0}, "on_each_pair's_order": {"agree": 1, "disagree": 0, "too_close_to_tell": 44}, "mean_difference": 47.5, "mean_absolute_difference_as_percent_of_the_mean_size": 6.8, "mean_absolute_difference_in_changes_between_members_as_percent_of_their_mean_size": null}, "optB88-vdW against rev-vdW-DF2": {"on_each_member's_sign": {"agree": 10, "disagree": 0}, "on_each_pair's_order": {"agree": 2, "disagree": 0, "too_close_to_tell": 43}, "mean_difference": 20.0, "mean_absolute_difference_as_percent_of_the_mean_size": 2.9, "mean_absolute_difference_in_changes_between_members_as_percent_of_their_mean_size": null}, "RPBE against rev-vdW-DF2": {"on_each_member's_sign": {"agree": 10, "disagree": 0}, "on_each_pair's_order": {"agree": 1, "disagree": 1, "too_close_to_tell": 43}, "mean_difference": -60.0, "mean_absolute_difference_as_percent_of_the_mean_size": 10.0, "mean_absolute_difference_in_changes_between_members_as_percent_of_their_mean_size": null}}}, {"quantity": "the width of the film's window of self-limited growth up to 400 °C, in K (25 for each temperature in it)", "methods_and_checks": ["Our own mean-field simulations of thermal ALD on one face of the film, every 25 °C from 50 to 650 °C, with rate constants from plane-wave DFT: rev-vdW-DF2's structures and vibrations, and each functional's single points. Doses are 10 Pa of the precursor for 2 s and 100 Pa of each co-reactant for 10 s. optB88-vdW is close kin to rev-vdW-DF2, and RPBE has no dispersion, which can give a molecule a false barrier to landing. The model has only the film's own surface and buries free carbon only where a quantity says so, so it can miss the decomposition that ends a real window. It assumes that by-products never return, so that an uphill cycle can run, that a dose of Si or B limits itself, and that just one layer of a compound film can react in a cycle, and mixes freely. It also assumes that H and a co-reactant's own species don't crowd the precursor's, though in DFT's layers they do. Many windows rest on that, so a note gives rev-vdW-DF2's value with shared crowding where it differs. Each cycle has its own list of steps, whose choice can change a carbon-bearing precursor's growth hundreds of times, and decide whether there is any. A full layer can jam, since a step's products need their whole size in it, which can give a false lack of growth. Growth can be very sensitive to those sizes: making one residue 7% smaller cut one cycle's a hundredfold, and giving fragments that differ only in H their own sizes, in place of one, moved some onsets by over 200 K, in several functionals alike. Growth counts as the film's where it's near its composition, the precursor doesn't go on depositing with its residues, and no one foreign solid stays favoured, with over one atom a nm² of its foreign elements on the face, through all the doses (in unlimited growth, the precursor's) of the last cycle, or of most of the last ones where they swing. One usually is after some dose, so a real film may be impure. Growth doesn't count as self-limited where a longer dose of the precursor, or of a co-reactant with Al or Zn, was found to raise the deposit steeply, to several layers. All four functionals put every checked deposition from a halide, a carbonyl or RuO4 too far uphill, by about half of its enthalpy's mean size, so a lack of growth, or etching, may be false even where they agree. This model missed our pass mark against published processes (70% of each outcome right, and temperatures within 50 K, better than guessing their median and 75% in order). So did an earlier version, whose cases guided its changes. It ran at its own doses, on flat faces, and is fitted to no case, but wasn't built blind to any. Growth counted, self-limited or not, at any temperature that the paper tried, unless one foreign solid stayed favoured. The figures are rev-vdW-DF2's. Its new cases are too few for a pass. Of 6 processes that grew the metal, it grew it in 3, but all of those are just old cases with one more dose. In 6 that grew an oxide or a nitride, it grew no metal, but nothing else either. For 7 precursors, its temperatures of decomposition were a mean 219 K from the published ones (42% of the absolute temperature; +162 K with its sign), or 120 K (23%; +40 K) if their carbon can become graphite, against 85 K for guessing their median. Many of the published ones are only upper bounds, and one is disputed. On the old cases, which are no test of the changes, it grew the metal in 19 of the 24 that did (RPBE in 4, and rev-vdW-DF2 in 2 if every adsorbate crowds every other), and wrongly in 3 of the 11 that didn't. It was off by 78 K (16%; +58 K) in 18 lowest reported temperatures of growth, against 47 K for guessing, and by 267 K (50%; +255 K) in 8 of decomposition, or 126 K (24%; +37 K) with graphite, against 86 K. Temperatures outside 50 to 650 °C count as those ends, and without graphite 9 of the 15 precursors didn't decompose below 650 °C. Most of the processes that grew the metal burn the ligands of Ru, Rh or Ir, and none confirms the model's growth from a chloride, or of a silicide or an aluminide. The model also missed our pass mark on published processes for Co, Cu, Ni, Pt, W and four nitrides, with no silicide or aluminide among them. They were listed beforehand, but the model was then changed after runs on closely related cycles, and a few weren't calculated. In rev-vdW-DF2 it grew the metal in 13 of 15 that did (7 if every adsorbate crowds every other, and 4 in RPBE), though two of those were only a Cu precursor's own decomposition. The count stayed at 13 until more of nitrogen's steps were added, which made it 14, but that came after these results had been seen, so the gain is no test. It grew the metal in just 2 of 12 more that had been set aside as poorer tests. It grew a conducting nitride in 2 of 10 that did, and only from 450 °C. Of 28 that gave an oxide, another nitride or nothing, it wrongly grew the conductor in 11 (4 with that crowding), and nothing in 14. With O₂ or O₃ as the only co-reactant, all 12 processes of Co, Cu, Ni and W really gave oxides, but it gave the metal in 7. It was off by a mean 122 K (23% of the absolute temperature; +89 K with its sign) in 11 lowest reported temperatures of growth, most of all on the nitrides, against 79 K for guessing their median. In 11 temperatures of decomposition, many only bounds and none on Cu or Ni, it was off by 264 K (51%; +264 K), or 135 K (26%; +84 K) with graphite, against 66 K. Those figures count as 650 °C the 2 that didn't grow below that, and the 7 that didn't decompose (1 with graphite)."], "members": [{"member": "(CH3)2NNH2", "note": "As the precursor lands, a ligand already lets go of much of its hold on the metal, so its binding includes that, and its first barriers aren't those of the whole molecule. Whether a search finds such a form is partly chance, and can make similar precursors' binding differ by over 2 eV. The precursor's carbon has no sink in the model's main runs, so any that stays shuts the face, and limits the growth by assumption. A lack of deposition by the precursor alone, or a window's upper end, is therefore no sign that it's stable. In the other limit, if its carbon can also become graphite with no barrier, which may be too easy, the precursor alone first goes on depositing at 625 °C in rev-vdW-DF2. Only bare C atoms and chains become graphite, so any other fragments can jam the face, and delay that by over 100 K.", "rev-vdW-DF2": 0.0, "r²SCAN+rVV10": 0.0, "optB88-vdW": 0.0, "RPBE": 0.0}, {"member": "(CH3)3CNH2", "note": "As the precursor lands, a ligand already lets go of much of its hold on the metal, so its binding includes that, and its first barriers aren't those of the whole molecule. Whether a search finds such a form is partly chance, and can make similar precursors' binding differ by over 2 eV. The precursor's carbon has no sink in the model's main runs, so any that stays shuts the face, and limits the growth by assumption. A lack of deposition by the precursor alone, or a window's upper end, is therefore no sign that it's stable. In the other limit, if its carbon can also become graphite with no barrier, which may be too easy, the precursor alone first goes on depositing at 625 °C in rev-vdW-DF2. Only bare C atoms and chains become graphite, so any other fragments can jam the face, and delay that by over 100 K.", "rev-vdW-DF2": 0.0, "r²SCAN+rVV10": 0.0, "optB88-vdW": 0.0, "RPBE": 0.0}, {"member": "Al(CH3)3", "note": "As the precursor lands, a ligand already lets go of much of its hold on the metal, so its binding includes that, and its first barriers aren't those of the whole molecule. Whether a search finds such a form is partly chance, and can make similar precursors' binding differ by over 2 eV. The precursor's carbon has no sink in the model's main runs, so any that stays shuts the face, and limits the growth by assumption. A lack of deposition by the precursor alone, or a window's upper end, is therefore no sign that it's stable. In the other limit, if its carbon can also become graphite with no barrier, which may be too easy, the precursor alone first goes on depositing at 625 °C in rev-vdW-DF2. Only bare C atoms and chains become graphite, so any other fragments can jam the face, and delay that by over 100 K.", "rev-vdW-DF2": 0.0, "r²SCAN+rVV10": 0.0, "optB88-vdW": 0.0, "RPBE": 0.0}, {"member": "AlH3(N(CH3)3)", "note": "As the precursor lands, a ligand already lets go of much of its hold on the metal, so its binding includes that, and its first barriers aren't those of the whole molecule. Whether a search finds such a form is partly chance, and can make similar precursors' binding differ by over 2 eV. The precursor's carbon has no sink in the model's main runs, so any that stays shuts the face, and limits the growth by assumption. A lack of deposition by the precursor alone, or a window's upper end, is therefore no sign that it's stable. In the other limit, if its carbon can also become graphite with no barrier, which may be too easy, the precursor alone first goes on depositing at 625 °C in rev-vdW-DF2. Only bare C atoms and chains become graphite, so any other fragments can jam the face, and delay that by over 100 K.", "rev-vdW-DF2": 0.0, "r²SCAN+rVV10": 0.0, "optB88-vdW": 0.0, "RPBE": 0.0}, {"member": "B2H6", "note": "As the precursor lands, a ligand already lets go of much of its hold on the metal, so its binding includes that, and its first barriers aren't those of the whole molecule. Whether a search finds such a form is partly chance, and can make similar precursors' binding differ by over 2 eV. The precursor's carbon has no sink in the model's main runs, so any that stays shuts the face, and limits the growth by assumption. A lack of deposition by the precursor alone, or a window's upper end, is therefore no sign that it's stable. In the other limit, if its carbon can also become graphite with no barrier, which may be too easy, the precursor alone first goes on depositing at 625 °C in rev-vdW-DF2. Only bare C atoms and chains become graphite, so any other fragments can jam the face, and delay that by over 100 K.", "rev-vdW-DF2": 0.0, "r²SCAN+rVV10": 0.0, "optB88-vdW": 0.0, "RPBE": 0.0}, {"member": "CH3CH(CH3)OH", "note": "As the precursor lands, a ligand already lets go of much of its hold on the metal, so its binding includes that, and its first barriers aren't those of the whole molecule. Whether a search finds such a form is partly chance, and can make similar precursors' binding differ by over 2 eV. The precursor's carbon has no sink in the model's main runs, so any that stays shuts the face, and limits the growth by assumption. A lack of deposition by the precursor alone, or a window's upper end, is therefore no sign that it's stable. In the other limit, if its carbon can also become graphite with no barrier, which may be too easy, the precursor alone first goes on depositing at 625 °C in rev-vdW-DF2. Only bare C atoms and chains become graphite, so any other fragments can jam the face, and delay that by over 100 K.", "rev-vdW-DF2": 0.0, "r²SCAN+rVV10": 0.0, "optB88-vdW": 0.0, "RPBE": 0.0}, {"member": "CH3CH2I and then H2", "note": "As the precursor lands, a ligand already lets go of much of its hold on the metal, so its binding includes that, and its first barriers aren't those of the whole molecule. Whether a search finds such a form is partly chance, and can make similar precursors' binding differ by over 2 eV. The precursor's carbon has no sink in the model's main runs, so any that stays shuts the face, and limits the growth by assumption. A lack of deposition by the precursor alone, or a window's upper end, is therefore no sign that it's stable. In the other limit, if its carbon can also become graphite with no barrier, which may be too easy, the precursor alone first goes on depositing at 625 °C in rev-vdW-DF2. Only bare C atoms and chains become graphite, so any other fragments can jam the face, and delay that by over 100 K.", "rev-vdW-DF2": 0.0, "r²SCAN+rVV10": 0.0, "optB88-vdW": 0.0, "RPBE": 0.0}, {"member": "CH3CH2OH", "note": "As the precursor lands, a ligand already lets go of much of its hold on the metal, so its binding includes that, and its first barriers aren't those of the whole molecule. Whether a search finds such a form is partly chance, and can make similar precursors' binding differ by over 2 eV. The precursor's carbon has no sink in the model's main runs, so any that stays shuts the face, and limits the growth by assumption. A lack of deposition by the precursor alone, or a window's upper end, is therefore no sign that it's stable. In the other limit, if its carbon can also become graphite with no barrier, which may be too easy, the precursor alone first goes on depositing at 625 °C in rev-vdW-DF2. Only bare C atoms and chains become graphite, so any other fragments can jam the face, and delay that by over 100 K.", "rev-vdW-DF2": 0.0, "r²SCAN+rVV10": 0.0, "optB88-vdW": 0.0, "RPBE": 0.0}, {"member": "CH3OH", "note": "As the precursor lands, a ligand already lets go of much of its hold on the metal, so its binding includes that, and its first barriers aren't those of the whole molecule. Whether a search finds such a form is partly chance, and can make similar precursors' binding differ by over 2 eV. The precursor's carbon has no sink in the model's main runs, so any that stays shuts the face, and limits the growth by assumption. A lack of deposition by the precursor alone, or a window's upper end, is therefore no sign that it's stable. In the other limit, if its carbon can also become graphite with no barrier, which may be too easy, the precursor alone first goes on depositing at 625 °C in rev-vdW-DF2. Only bare C atoms and chains become graphite, so any other fragments can jam the face, and delay that by over 100 K.", "rev-vdW-DF2": 0.0, "r²SCAN+rVV10": 0.0, "optB88-vdW": 0.0, "RPBE": 0.0}, {"member": "H2", "note": "As the precursor lands, a ligand already lets go of much of its hold on the metal, so its binding includes that, and its first barriers aren't those of the whole molecule. Whether a search finds such a form is partly chance, and can make similar precursors' binding differ by over 2 eV. The precursor's carbon has no sink in the model's main runs, so any that stays shuts the face, and limits the growth by assumption. A lack of deposition by the precursor alone, or a window's upper end, is therefore no sign that it's stable. In the other limit, if its carbon can also become graphite with no barrier, which may be too easy, the precursor alone first goes on depositing at 625 °C in rev-vdW-DF2. Only bare C atoms and chains become graphite, so any other fragments can jam the face, and delay that by over 100 K.", "rev-vdW-DF2": 0.0, "r²SCAN+rVV10": 0.0, "optB88-vdW": 0.0, "RPBE": 0.0}, {"member": "H2O", "note": "As the precursor lands, a ligand already lets go of much of its hold on the metal, so its binding includes that, and its first barriers aren't those of the whole molecule. Whether a search finds such a form is partly chance, and can make similar precursors' binding differ by over 2 eV. The precursor's carbon has no sink in the model's main runs, so any that stays shuts the face, and limits the growth by assumption. A lack of deposition by the precursor alone, or a window's upper end, is therefore no sign that it's stable. In the other limit, if its carbon can also become graphite with no barrier, which may be too easy, the precursor alone first goes on depositing at 625 °C in rev-vdW-DF2. Only bare C atoms and chains become graphite, so any other fragments can jam the face, and delay that by over 100 K. Near or below the simulated amounts of O*, DFT's layers rebuild the face or react, so their saturation is unsure, and a real face may go on reacting.", "rev-vdW-DF2": 0.0, "r²SCAN+rVV10": 0.0, "optB88-vdW": 0.0, "RPBE": 0.0}, {"member": "H2O2", "note": "As the precursor lands, a ligand already lets go of much of its hold on the metal, so its binding includes that, and its first barriers aren't those of the whole molecule. Whether a search finds such a form is partly chance, and can make similar precursors' binding differ by over 2 eV. The precursor's carbon has no sink in the model's main runs, so any that stays shuts the face, and limits the growth by assumption. A lack of deposition by the precursor alone, or a window's upper end, is therefore no sign that it's stable. In the other limit, if its carbon can also become graphite with no barrier, which may be too easy, the precursor alone first goes on depositing at 625 °C in rev-vdW-DF2. Only bare C atoms and chains become graphite, so any other fragments can jam the face, and delay that by over 100 K. Near or below the simulated amounts of O*, DFT's layers rebuild the face or react, so their saturation is unsure, and a real face may go on reacting.", "rev-vdW-DF2": 0.0, "r²SCAN+rVV10": 0.0, "optB88-vdW": 0.0, "RPBE": 50.0}, {"member": "HCHO", "note": "As the precursor lands, a ligand already lets go of much of its hold on the metal, so its binding includes that, and its first barriers aren't those of the whole molecule. Whether a search finds such a form is partly chance, and can make similar precursors' binding differ by over 2 eV. The precursor's carbon has no sink in the model's main runs, so any that stays shuts the face, and limits the growth by assumption. A lack of deposition by the precursor alone, or a window's upper end, is therefore no sign that it's stable. In the other limit, if its carbon can also become graphite with no barrier, which may be too easy, the precursor alone first goes on depositing at 625 °C in rev-vdW-DF2. Only bare C atoms and chains become graphite, so any other fragments can jam the face, and delay that by over 100 K. In rev-vdW-DF2 the equations couldn't be integrated at some temperatures up to 400 °C, which count as giving no growth. Near or below the simulated amounts of C* and O*, DFT's layers rebuild the face or react, so their saturation is unsure, and a real face may go on reacting.", "rev-vdW-DF2": 0.0, "r²SCAN+rVV10": 0.0, "optB88-vdW": 0.0, "RPBE": 0.0}, {"member": "HCOOH", "note": "With shared crowding, 0 K. At 400 °C rev-vdW-DF2 favours solid MoC after Mo(acac)3, by 0.38 eV an atom; and MoO2 after HCOOH, by 0.63 eV an atom. The model keeps such atoms on top, for another dose to remove, so a real film may be less pure, or that solid. As the precursor lands, a ligand already lets go of much of its hold on the metal, so its binding includes that, and its first barriers aren't those of the whole molecule. Whether a search finds such a form is partly chance, and can make similar precursors' binding differ by over 2 eV. The precursor's carbon has no sink in the model's main runs, so any that stays shuts the face, and limits the growth by assumption. A lack of deposition by the precursor alone, or a window's upper end, is therefore no sign that it's stable. In the other limit, if its carbon can also become graphite with no barrier, which may be too easy, the precursor alone first goes on depositing at 625 °C in rev-vdW-DF2. Only bare C atoms and chains become graphite, so any other fragments can jam the face, and delay that by over 100 K. Near or below the simulated amounts of O*, DFT's layers rebuild the face or react, so their saturation is unsure, and a real face may go on reacting.", "rev-vdW-DF2": 25.0, "r²SCAN+rVV10": 0.0, "optB88-vdW": 25.0, "RPBE": 75.0}, {"member": "HI and then H2", "note": "As the precursor lands, a ligand already lets go of much of its hold on the metal, so its binding includes that, and its first barriers aren't those of the whole molecule. Whether a search finds such a form is partly chance, and can make similar precursors' binding differ by over 2 eV. The precursor's carbon has no sink in the model's main runs, so any that stays shuts the face, and limits the growth by assumption. A lack of deposition by the precursor alone, or a window's upper end, is therefore no sign that it's stable. In the other limit, if its carbon can also become graphite with no barrier, which may be too easy, the precursor alone first goes on depositing at 625 °C in rev-vdW-DF2. Only bare C atoms and chains become graphite, so any other fragments can jam the face, and delay that by over 100 K.", "rev-vdW-DF2": 0.0, "r²SCAN+rVV10": 0.0, "optB88-vdW": 0.0, "RPBE": 0.0}, {"member": "N2H4", "note": "As the precursor lands, a ligand already lets go of much of its hold on the metal, so its binding includes that, and its first barriers aren't those of the whole molecule. Whether a search finds such a form is partly chance, and can make similar precursors' binding differ by over 2 eV. The precursor's carbon has no sink in the model's main runs, so any that stays shuts the face, and limits the growth by assumption. A lack of deposition by the precursor alone, or a window's upper end, is therefore no sign that it's stable. In the other limit, if its carbon can also become graphite with no barrier, which may be too easy, the precursor alone first goes on depositing at 625 °C in rev-vdW-DF2. Only bare C atoms and chains become graphite, so any other fragments can jam the face, and delay that by over 100 K. Near or below the simulated amounts of NH* and N*, DFT's layers rebuild the face or react, so their saturation is unsure, and a real face may go on reacting.", "rev-vdW-DF2": 0.0, "r²SCAN+rVV10": 0.0, "optB88-vdW": 0.0, "RPBE": 0.0}, {"member": "N2O", "note": "As the precursor lands, a ligand already lets go of much of its hold on the metal, so its binding includes that, and its first barriers aren't those of the whole molecule. Whether a search finds such a form is partly chance, and can make similar precursors' binding differ by over 2 eV. The precursor's carbon has no sink in the model's main runs, so any that stays shuts the face, and limits the growth by assumption. A lack of deposition by the precursor alone, or a window's upper end, is therefore no sign that it's stable. In the other limit, if its carbon can also become graphite with no barrier, which may be too easy, the precursor alone first goes on depositing at 625 °C in rev-vdW-DF2. Only bare C atoms and chains become graphite, so any other fragments can jam the face, and delay that by over 100 K. Near or below the simulated amounts of O*, DFT's layers rebuild the face or react, so their saturation is unsure, and a real face may go on reacting.", "rev-vdW-DF2": 0.0, "r²SCAN+rVV10": 0.0, "optB88-vdW": 0.0, "RPBE": 50.0}, {"member": "NH3", "note": "As the precursor lands, a ligand already lets go of much of its hold on the metal, so its binding includes that, and its first barriers aren't those of the whole molecule. Whether a search finds such a form is partly chance, and can make similar precursors' binding differ by over 2 eV. The precursor's carbon has no sink in the model's main runs, so any that stays shuts the face, and limits the growth by assumption. A lack of deposition by the precursor alone, or a window's upper end, is therefore no sign that it's stable. In the other limit, if its carbon can also become graphite with no barrier, which may be too easy, the precursor alone first goes on depositing at 625 °C in rev-vdW-DF2. Only bare C atoms and chains become graphite, so any other fragments can jam the face, and delay that by over 100 K.", "rev-vdW-DF2": 0.0, "r²SCAN+rVV10": 0.0, "optB88-vdW": 0.0, "RPBE": 0.0}, {"member": "NH3 and then H2", "note": "As the precursor lands, a ligand already lets go of much of its hold on the metal, so its binding includes that, and its first barriers aren't those of the whole molecule. Whether a search finds such a form is partly chance, and can make similar precursors' binding differ by over 2 eV. The precursor's carbon has no sink in the model's main runs, so any that stays shuts the face, and limits the growth by assumption. A lack of deposition by the precursor alone, or a window's upper end, is therefore no sign that it's stable. In the other limit, if its carbon can also become graphite with no barrier, which may be too easy, the precursor alone first goes on depositing at 625 °C in rev-vdW-DF2. Only bare C atoms and chains become graphite, so any other fragments can jam the face, and delay that by over 100 K. Near or below the simulated amounts of O*, DFT's layers rebuild the face or react, so their saturation is unsure, and a real face may go on reacting.", "rev-vdW-DF2": 0.0, "r²SCAN+rVV10": 0.0, "optB88-vdW": 0.0, "RPBE": 0.0}, {"member": "O2", "note": "With O2 or O3 alone, all 12 checked published processes of Co, Cu, Ni and W gave oxides, which can't grow in these cycles, so the growth of metallic Mo is probably false. As the precursor lands, a ligand already lets go of much of its hold on the metal, so its binding includes that, and its first barriers aren't those of the whole molecule. Whether a search finds such a form is partly chance, and can make similar precursors' binding differ by over 2 eV. The precursor's carbon has no sink in the model's main runs, so any that stays shuts the face, and limits the growth by assumption. A lack of deposition by the precursor alone, or a window's upper end, is therefore no sign that it's stable. In the other limit, if its carbon can also become graphite with no barrier, which may be too easy, the precursor alone first goes on depositing at 625 °C in rev-vdW-DF2. Only bare C atoms and chains become graphite, so any other fragments can jam the face, and delay that by over 100 K. Near or below the simulated amounts of O*, DFT's layers rebuild the face or react, so their saturation is unsure, and a real face may go on reacting.", "rev-vdW-DF2": 0.0, "r²SCAN+rVV10": 0.0, "optB88-vdW": 0.0, "RPBE": 50.0}, {"member": "O2 and then CH3OH", "note": "As the precursor lands, a ligand already lets go of much of its hold on the metal, so its binding includes that, and its first barriers aren't those of the whole molecule. Whether a search finds such a form is partly chance, and can make similar precursors' binding differ by over 2 eV. The precursor's carbon has no sink in the model's main runs, so any that stays shuts the face, and limits the growth by assumption. A lack of deposition by the precursor alone, or a window's upper end, is therefore no sign that it's stable. In the other limit, if its carbon can also become graphite with no barrier, which may be too easy, the precursor alone first goes on depositing at 625 °C in rev-vdW-DF2. Only bare C atoms and chains become graphite, so any other fragments can jam the face, and delay that by over 100 K. Near or below the simulated amounts of O*, DFT's layers rebuild the face or react, so their saturation is unsure, and a real face may go on reacting.", "rev-vdW-DF2": 0.0, "r²SCAN+rVV10": 0.0, "optB88-vdW": 0.0, "RPBE": 175.0}, {"member": "O2 and then H2", "note": "As the precursor lands, a ligand already lets go of much of its hold on the metal, so its binding includes that, and its first barriers aren't those of the whole molecule. Whether a search finds such a form is partly chance, and can make similar precursors' binding differ by over 2 eV. The precursor's carbon has no sink in the model's main runs, so any that stays shuts the face, and limits the growth by assumption. A lack of deposition by the precursor alone, or a window's upper end, is therefore no sign that it's stable. In the other limit, if its carbon can also become graphite with no barrier, which may be too easy, the precursor alone first goes on depositing at 625 °C in rev-vdW-DF2. Only bare C atoms and chains become graphite, so any other fragments can jam the face, and delay that by over 100 K. Near or below the simulated amounts of O*, DFT's layers rebuild the face or react, so their saturation is unsure, and a real face may go on reacting.", "rev-vdW-DF2": 0.0, "r²SCAN+rVV10": 0.0, "optB88-vdW": 0.0, "RPBE": 75.0}, {"member": "O2 and then NH3", "note": "As the precursor lands, a ligand already lets go of much of its hold on the metal, so its binding includes that, and its first barriers aren't those of the whole molecule. Whether a search finds such a form is partly chance, and can make similar precursors' binding differ by over 2 eV. The precursor's carbon has no sink in the model's main runs, so any that stays shuts the face, and limits the growth by assumption. A lack of deposition by the precursor alone, or a window's upper end, is therefore no sign that it's stable. In the other limit, if its carbon can also become graphite with no barrier, which may be too easy, the precursor alone first goes on depositing at 625 °C in rev-vdW-DF2. Only bare C atoms and chains become graphite, so any other fragments can jam the face, and delay that by over 100 K. Near or below the simulated amounts of O*, DFT's layers rebuild the face or react, so their saturation is unsure, and a real face may go on reacting.", "rev-vdW-DF2": 0.0, "r²SCAN+rVV10": 0.0, "optB88-vdW": 0.0, "RPBE": 50.0}, {"member": "O3", "note": "With O2 or O3 alone, all 12 checked published processes of Co, Cu, Ni and W gave oxides, which can't grow in these cycles, so the growth of metallic Mo is probably false. As the precursor lands, a ligand already lets go of much of its hold on the metal, so its binding includes that, and its first barriers aren't those of the whole molecule. Whether a search finds such a form is partly chance, and can make similar precursors' binding differ by over 2 eV. The precursor's carbon has no sink in the model's main runs, so any that stays shuts the face, and limits the growth by assumption. A lack of deposition by the precursor alone, or a window's upper end, is therefore no sign that it's stable. In the other limit, if its carbon can also become graphite with no barrier, which may be too easy, the precursor alone first goes on depositing at 625 °C in rev-vdW-DF2. Only bare C atoms and chains become graphite, so any other fragments can jam the face, and delay that by over 100 K. Near or below the simulated amounts of O*, DFT's layers rebuild the face or react, so their saturation is unsure, and a real face may go on reacting.", "rev-vdW-DF2": 0.0, "r²SCAN+rVV10": 0.0, "optB88-vdW": 0.0, "RPBE": 50.0}, {"member": "O3 and then H2", "note": "As the precursor lands, a ligand already lets go of much of its hold on the metal, so its binding includes that, and its first barriers aren't those of the whole molecule. Whether a search finds such a form is partly chance, and can make similar precursors' binding differ by over 2 eV. The precursor's carbon has no sink in the model's main runs, so any that stays shuts the face, and limits the growth by assumption. A lack of deposition by the precursor alone, or a window's upper end, is therefore no sign that it's stable. In the other limit, if its carbon can also become graphite with no barrier, which may be too easy, the precursor alone first goes on depositing at 625 °C in rev-vdW-DF2. Only bare C atoms and chains become graphite, so any other fragments can jam the face, and delay that by over 100 K. Near or below the simulated amounts of O*, DFT's layers rebuild the face or react, so their saturation is unsure, and a real face may go on reacting.", "rev-vdW-DF2": 0.0, "r²SCAN+rVV10": 0.0, "optB88-vdW": 0.0, "RPBE": 75.0}, {"member": "Si2H6", "note": "As the precursor lands, a ligand already lets go of much of its hold on the metal, so its binding includes that, and its first barriers aren't those of the whole molecule. Whether a search finds such a form is partly chance, and can make similar precursors' binding differ by over 2 eV. The precursor's carbon has no sink in the model's main runs, so any that stays shuts the face, and limits the growth by assumption. A lack of deposition by the precursor alone, or a window's upper end, is therefore no sign that it's stable. In the other limit, if its carbon can also become graphite with no barrier, which may be too easy, the precursor alone first goes on depositing at 625 °C in rev-vdW-DF2. Only bare C atoms and chains become graphite, so any other fragments can jam the face, and delay that by over 100 K.", "rev-vdW-DF2": 0.0, "r²SCAN+rVV10": 0.0, "optB88-vdW": 0.0, "RPBE": 0.0}, {"member": "SiH(CH3)3", "note": "As the precursor lands, a ligand already lets go of much of its hold on the metal, so its binding includes that, and its first barriers aren't those of the whole molecule. Whether a search finds such a form is partly chance, and can make similar precursors' binding differ by over 2 eV. The precursor's carbon has no sink in the model's main runs, so any that stays shuts the face, and limits the growth by assumption. A lack of deposition by the precursor alone, or a window's upper end, is therefore no sign that it's stable. In the other limit, if its carbon can also become graphite with no barrier, which may be too easy, the precursor alone first goes on depositing at 625 °C in rev-vdW-DF2. Only bare C atoms and chains become graphite, so any other fragments can jam the face, and delay that by over 100 K.", "rev-vdW-DF2": 0.0, "r²SCAN+rVV10": 0.0, "optB88-vdW": 0.0, "RPBE": 0.0}, {"member": "SiH4", "note": "As the precursor lands, a ligand already lets go of much of its hold on the metal, so its binding includes that, and its first barriers aren't those of the whole molecule. Whether a search finds such a form is partly chance, and can make similar precursors' binding differ by over 2 eV. The precursor's carbon has no sink in the model's main runs, so any that stays shuts the face, and limits the growth by assumption. A lack of deposition by the precursor alone, or a window's upper end, is therefore no sign that it's stable. In the other limit, if its carbon can also become graphite with no barrier, which may be too easy, the precursor alone first goes on depositing at 625 °C in rev-vdW-DF2. Only bare C atoms and chains become graphite, so any other fragments can jam the face, and delay that by over 100 K.", "rev-vdW-DF2": 0.0, "r²SCAN+rVV10": 0.0, "optB88-vdW": 0.0, "RPBE": 0.0}, {"member": "Zn(C2H5)2", "note": "As the precursor lands, a ligand already lets go of much of its hold on the metal, so its binding includes that, and its first barriers aren't those of the whole molecule. Whether a search finds such a form is partly chance, and can make similar precursors' binding differ by over 2 eV. The precursor's carbon has no sink in the model's main runs, so any that stays shuts the face, and limits the growth by assumption. A lack of deposition by the precursor alone, or a window's upper end, is therefore no sign that it's stable. In the other limit, if its carbon can also become graphite with no barrier, which may be too easy, the precursor alone first goes on depositing at 625 °C in rev-vdW-DF2. Only bare C atoms and chains become graphite, so any other fragments can jam the face, and delay that by over 100 K. In rev-vdW-DF2 and optB88-vdW the equations couldn't be integrated at some temperatures up to 400 °C, which count as giving no growth. Zn leaves as fast as its vapour pressure in the model allows at 50 to 75 °C in rev-vdW-DF2; 200 to 250 °C in r²SCAN+rVV10; 50 to 75 °C in optB88-vdW. That rate is an upper bound, and the pressure can be several powers of ten off, so any etching, onset or end of growth there is unsure.", "rev-vdW-DF2": 0.0, "r²SCAN+rVV10": 0.0, "optB88-vdW": 0.0, "RPBE": 0.0}, {"member": "chd", "note": "As the precursor lands, a ligand already lets go of much of its hold on the metal, so its binding includes that, and its first barriers aren't those of the whole molecule. Whether a search finds such a form is partly chance, and can make similar precursors' binding differ by over 2 eV. The precursor's carbon has no sink in the model's main runs, so any that stays shuts the face, and limits the growth by assumption. A lack of deposition by the precursor alone, or a window's upper end, is therefore no sign that it's stable. In the other limit, if its carbon can also become graphite with no barrier, which may be too easy, the precursor alone first goes on depositing at 625 °C in rev-vdW-DF2. Only bare C atoms and chains become graphite, so any other fragments can jam the face, and delay that by over 100 K.", "rev-vdW-DF2": 0.0, "r²SCAN+rVV10": 0.0, "optB88-vdW": 0.0, "RPBE": 0.0}], "agreement": {"margin": 25.0, "all methods but RPBE": {"on_each_member's_sign": {"agree": 0, "disagree": 0, "too_close_to_tell": 30}, "on_each_pair's_order": {"agree": 0, "disagree": 0, "too_close_to_tell": 435}}, "all methods": {"on_each_member's_sign": {"agree": 0, "disagree": 0, "too_close_to_tell": 30}, "on_each_pair's_order": {"agree": 0, "disagree": 0, "too_close_to_tell": 435}}, "r²SCAN+rVV10 against rev-vdW-DF2": {"on_each_member's_sign": {"agree": 0, "disagree": 0, "too_close_to_tell": 30}, "on_each_pair's_order": {"agree": 0, "disagree": 0, "too_close_to_tell": 435}, "mean_difference": -0.833, "mean_absolute_difference_as_percent_of_the_mean_size": null, "mean_absolute_difference_in_changes_between_members_as_percent_of_their_mean_size": null}, "optB88-vdW against rev-vdW-DF2": {"on_each_member's_sign": {"agree": 0, "disagree": 0, "too_close_to_tell": 30}, "on_each_pair's_order": {"agree": 0, "disagree": 0, "too_close_to_tell": 435}, "mean_difference": 0.0, "mean_absolute_difference_as_percent_of_the_mean_size": null, "mean_absolute_difference_in_changes_between_members_as_percent_of_their_mean_size": null}, "RPBE against rev-vdW-DF2": {"on_each_member's_sign": {"agree": 0, "disagree": 0, "too_close_to_tell": 30}, "on_each_pair's_order": {"agree": 0, "disagree": 0, "too_close_to_tell": 435}, "mean_difference": 20.8, "mean_absolute_difference_as_percent_of_the_mean_size": null, "mean_absolute_difference_in_changes_between_members_as_percent_of_their_mean_size": null}}}]}